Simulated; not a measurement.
{"material": "P4/nmm LaOF(101) on P-6m2 InSe(0001)", "family": "junctions of semiconductors and insulators", "design": {"substrate": "InSe P-6m2", "film": "LaOF", "fit": 1}, "method": "One abrupt interface between two stoichiometric slabs in vacuum, at 0 K, with the film strained to the substrate. Indices are on the axes of each space group's standard setting. Each crystal was relaxed beforehand in r²SCAN+rVV10 in VASP. The learned potential PET-MAD ranked its faces and endings, and with D3 chose the arrangement, and but for magnetic metals and some other magnets set the film's thinning and inner displacements and each slab's far face, which DFT holds as they are. r²SCAN+rVV10 in our DFT code (PAW, 480 eV, dipole correction) relaxed up to 6 Å on each side of the interface, and the same atoms of each slab alone, for up to three pairs of endings. The values are those of the pair with the highest work of separation less the cost of its two cuts, which is the potential's less what the bare slabs gain in DFT. Band edges are those of the unstrained bulk crystals in HSE06, plus any spin–orbit shift from r²SCAN in VASP, lined up by the atoms' potentials in each slab's middle, and followed to the interface along any field there.", "check_against_measurements": {"summary": "The valence offsets were compared with published measurements on 103 pairs, whatever face was measured, and the conduction offsets on 40, many of them derived from measured gaps. They were 0.91 and 0.93 eV off (root mean square). Half of the valence offsets were within 0.38 eV, but 19 missed by over 1 eV, and the worst by 3.9 eV. Sorted afterwards, those with a face that is said to be made neutral by a partly filled plane, or with a warning of a field, did no better than predicting no change, and those with a gap of over 6 eV were about 1.2 eV off. The work and the dipole are unchecked. About a fifth of the library was added after this comparison: most of its magnets, ordered alloys and semimetals, every crystal of over 24 atoms, and those with Pr, Nd or a noble gas.", "properties": {"valence offset": {"bar": "missed, with a mean error in a change of 0.92 eV, against a bar of 0.35 and 1.76 for predicting no change", "least_change_taken_as_resolved": "0.95 eV"}, "conduction offset": {"bar": "missed, with a mean error in a change of 0.70 eV, against a bar of 0.35 and 1.42 for predicting no change", "least_change_taken_as_resolved": "0.95 eV"}}}, "warnings": ["Nothing tests how far the two crystals would react in time, or whether this interface could be grown. Other faces, endings or oxygen contents can give very different values."], "substrate": {"formula": "InSe", "space_group": "P-6m2", "lattice_lengths_A": [4.026, 4.026, 16.891], "face": "(0001)", "cells_in_the_ending": 1, "outer_planes_before_relaxing": "Se, In at 1.3 Å", "on_the_relaxed_bare_face": "each element's outermost atom lies at a depth of 0.0 Å for Se and 1.3 Å for In", "hse06_gap_eV": 1.1, "r2scan_rvv10_gap_without_spin_orbit_coupling_eV": 0.79, "spin_orbit_coupling_included": true, "bare_ionisation_energy_eV": 5.66, "bare_electron_affinity_eV": 4.56}, "film": {"formula": "LaOF", "space_group": "P4/nmm", "lattice_lengths_A": [4.059, 4.059, 5.797], "face": "(101)", "cells_in_the_ending": 1, "outer_planes_before_relaxing": "OF, La₂ at 0.8 Å, OF at 1.7 Å", "on_the_relaxed_bare_face": "each element's outermost atom lies at a depth of 0.0 Å for O, 0.0 Å for F and 0.7 Å for La", "note": "The lattice lengths are the unstrained crystal's, and the bare levels the strained film's.", "hse06_gap_eV": 6.39, "r2scan_rvv10_gap_without_spin_orbit_coupling_eV": 5.02, "spin_orbit_coupling_included": true, "bare_ionisation_energy_eV": 6.79, "bare_electron_affinity_eV": 0.39}, "fit": "1 cell of LaOF(101) on 2 of InSe(0001), with [010] along [11-20], in 28.1 Å² and 68 atoms; the film is strained by −0.8% and −1.5% in the plane and +1.3% along its normal", "values": {"valence_offset_eV": -0.97, "conduction_offset_eV": 4.32, "work_of_separation_J_per_m2": 0.38, "shortest_distance_across_A": 3.38, "interface_dipole_eV": 0.16, "alignment": "straddling (type I), with the lower conduction edge in InSe and the higher valence edge in InSe"}, "standard_errors": {}, "definitions": {"valence_offset_eV": "The film's valence edge less the substrate's.", "conduction_offset_eV": "The film's conduction edge less the substrate's.", "work_of_separation_J_per_m2": "The energy to part the interface into two relaxed slabs, with the film still strained.", "shortest_distance_across_A": "The shortest distance between an atom of the substrate and one of the film.", "interface_dipole_eV": "How far joining raises the film's levels against the substrate's, from where a common vacuum level puts them."}, "search": ["the learned potential PET-MAD, with D3's dispersion, relaxed 32 placings, and has a work of separation of 0.48 J/m² for this one", "InSe ends, before relaxing and in one cell of its face, in Se, In at 1.3 Å", "LaOF ends, before relaxing and in one cell of its face, in OF, La₂ at 0.8 Å, OF at 1.7 Å"], "other_endings": [], "bonding": "shortest distance across 3.38 Å (La–Se, the film's atom first); contacts within 1.17 times their covalent radii and 0.7 Å of both atoms' shortest: La–Se 7.1 per nm² at 3.38–3.56 Å", "structure": {"cell_A": [[4.026, 0.0, 0.0], [0.0, 6.973, 0.0], [0.0, 0.0, 64.8]], "symbols": "Se In In Se Se In In Se Se In In Se Se In In Se Se In In Se Se In In Se Se In In Se Se In In Se O F La La O F O F La La O F O F La La O F O F La La O F O F La La O F O F La La O F", "substrate_atoms": 32, "positions_from_the_learned_potential_A": [[0.0, 0.01, 6.52], [0.0, 2.33, 7.79], [0.0, 2.32, 10.58], [0.0, 0.0, 11.85], [2.01, 1.16, 14.97], [0.0, 0.0, 16.24], [0.0, 0.0, 19.02], [2.01, 1.16, 20.29], [0.0, 0.0, 23.41], [0.0, 2.32, 24.68], [0.0, 2.32, 27.47], [0.0, 0.0, 28.74], [2.01, 1.16, 31.86], [4.02, 6.97, 33.12], [4.02, 6.95, 35.91], [2.01, 1.16, 37.16], [2.02, 3.49, 6.52], [2.02, 5.82, 7.79], [2.01, 5.81, 10.58], [2.01, 3.49, 11.85], [0.0, 4.65, 14.97], [2.01, 3.49, 16.24], [2.01, 3.49, 19.02], [0.0, 4.65, 20.29], [2.01, 3.49, 23.41], [2.01, 5.81, 24.68], [2.01, 5.81, 27.47], [2.01, 3.49, 28.74], [0.0, 4.65, 31.86], [2.01, 3.49, 33.11], [2.01, 3.49, 35.91], [4.02, 4.64, 37.2], [1.99, 1.3, 58.28], [4.01, 4.83, 58.27], [4.01, 0.33, 57.58], [1.99, 3.47, 57.35], [4.01, 2.46, 56.6], [1.99, 5.97, 56.56], [1.99, 3.6, 54.97], [4.01, 0.12, 54.99], [4.0, 2.6, 54.23], [1.99, 5.77, 53.99], [4.01, 4.76, 53.26], [1.99, 1.28, 53.25], [1.99, 5.91, 51.59], [4.01, 2.41, 51.6], [4.01, 4.89, 50.85], [1.99, 1.09, 50.62], [4.01, 0.08, 49.89], [1.99, 3.57, 49.88], [1.99, 1.23, 48.22], [4.01, 4.71, 48.23], [4.01, 0.22, 47.48], [1.99, 3.38, 47.25], [4.01, 2.37, 46.52], [1.99, 5.87, 46.51], [1.99, 3.52, 44.85], [4.01, 0.03, 44.86], [4.0, 2.51, 44.1], [1.99, 5.69, 43.86], [4.01, 4.67, 43.14], [2.0, 1.19, 43.13], [2.0, 5.82, 41.51], [4.01, 2.32, 41.55], [4.01, 4.81, 40.73], [2.0, 0.99, 40.53], [4.01, 0.02, 39.87], [2.0, 3.45, 39.9]], "relaxed_positions_A": [[0.0, 0.01, 6.52], [0.0, 2.33, 7.79], [0.0, 2.32, 10.58], [0.0, 0.0, 11.85], [2.01, 1.16, 14.97], [0.0, 0.0, 16.24], [0.0, 0.0, 19.02], [2.01, 1.16, 20.29], [0.0, 0.0, 23.41], [0.0, 2.32, 24.68], [0.0, 2.32, 27.47], [0.0, 0.0, 28.74], [2.01, 1.16, 31.86], [4.03, 6.97, 33.13], [4.02, 6.96, 35.92], [2.01, 1.17, 37.14], [2.02, 3.49, 6.52], [2.02, 5.82, 7.79], [2.01, 5.81, 10.58], [2.01, 3.49, 11.85], [0.0, 4.65, 14.97], [2.01, 3.49, 16.24], [2.01, 3.49, 19.02], [0.0, 4.65, 20.29], [2.01, 3.49, 23.41], [2.01, 5.81, 24.68], [2.01, 5.81, 27.47], [2.01, 3.49, 28.74], [0.0, 4.65, 31.86], [2.01, 3.49, 33.12], [2.01, 3.5, 35.9], [4.02, 4.64, 37.17], [2.0, 1.3, 58.25], [4.01, 4.84, 58.23], [4.01, 0.34, 57.54], [1.99, 3.48, 57.32], [4.01, 2.46, 56.56], [2.0, 5.97, 56.53], [2.0, 3.61, 54.94], [4.01, 0.13, 54.96], [4.01, 2.6, 54.19], [1.99, 5.78, 53.96], [4.01, 4.77, 53.22], [2.0, 1.28, 53.22], [2.0, 5.91, 51.56], [4.01, 2.42, 51.56], [4.01, 4.9, 50.82], [2.0, 1.1, 50.59], [4.01, 0.09, 49.85], [2.0, 3.58, 49.85], [2.0, 1.23, 48.19], [4.01, 4.71, 48.19], [4.01, 0.22, 47.45], [2.0, 3.39, 47.22], [4.01, 2.38, 46.49], [2.0, 5.87, 46.48], [2.0, 3.53, 44.82], [4.01, 0.03, 44.82], [4.01, 2.51, 44.08], [2.0, 5.69, 43.85], [4.01, 4.68, 43.11], [2.0, 1.19, 43.09], [2.0, 5.83, 41.47], [4.01, 2.32, 41.5], [4.01, 4.81, 40.72], [2.0, 0.99, 40.51], [4.01, 0.02, 39.8], [2.0, 3.44, 39.81]], "largest_force_eV_per_A": 0.023}, "run_times": ["structure search with the learned potential PET-MAD and D3 (68 atoms): 103 s on 16 vCPUs (AMD EPYC).", "r²SCAN+rVV10 potentials and edges of a bulk crystal in our DFT code, 2 runs (6 to 8 atoms): 4 to 7 s each on 16 vCPUs (AMD EPYC).", "HSE06 band edges of a bulk crystal in our DFT code, 2 runs (6 to 8 atoms): 8 to 10 s each on 16 vCPUs (AMD EPYC).", "r²SCAN+rVV10 relaxation of a slab in our DFT code, 3 runs (32 to 68 atoms): 27 to 184 s each on 16 vCPUs (AMD EPYC, Intel Xeon).", "r²SCAN+rVV10 single point of a slab in our DFT code, 3 runs (32 to 68 atoms): 34 to 131 s each on 16 vCPUs (AMD EPYC)."]}